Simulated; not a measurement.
{"material": "P4₂/n Hf₃Ge(100) on P4/nmm CaHCl(001)", "family": "metals on semiconductors and insulators", "design": {"substrate": "CaHCl", "film": "Hf3Ge", "fit": 1}, "method": "One abrupt interface between two stoichiometric slabs in vacuum, at 0 K, with the film strained to the substrate. Indices are on the axes of each space group's standard setting. Each crystal was relaxed beforehand in r²SCAN+rVV10 in VASP. The learned potential PET-MAD ranked its faces and endings, and with D3 chose the arrangement, and but for magnetic metals and some other magnets set the film's thinning and inner displacements and each slab's far face, which DFT holds as they are. r²SCAN+rVV10 in our DFT code (PAW, 480 eV, dipole correction) relaxed up to 6 Å on each side of the interface, and the same atoms of each slab alone, for up to three pairs of endings. The values are those of the pair with the highest work of separation less the cost of its two cuts, which is the potential's less what the bare slabs gain in DFT. Band edges are those of the unstrained bulk crystals in HSE06, plus any spin–orbit shift from r²SCAN in VASP, lined up by the atoms' potentials in each slab's middle, and followed to the interface along any field there.", "check_against_measurements": {"summary": "The barriers were compared with published measurements on 249 pairs, whatever face was measured and with a pair's two barriers related by its measured gap, and were 0.45 eV off for electrons and 0.53 for holes (root mean square), with the largest misses on wide gaps. Their differences between two substrates under one metal beat predicting none, though for electrons only narrowly without the gaps of over 5 eV, but those between two metals on one substrate didn't: they were 0.44 eV off against 0.38, though 70% of those measured at 0.2 eV or more had the right sign. The works were compared with those of 62 pairs, mostly from liquid drops on ceramics or glass and then raised by 28% (the median by which the solid metals' calculated surface energies exceed their liquids' measured surface tensions), and were 0.76 J/m² too high on average, most of all on nitrides, SiC and diamond, and their differences were worse than predicting none (1.04 against 0.54 J/m²). The dipole is unchecked. Where two metals' barriers were calculated to differ by 0.65 eV or more, the measured difference was typically a third of that, so a ranking of metals is the calculation's, and may not hold in real contacts. The 25 electron barriers that were calculated at 0.6 eV or less, with 1.5 eV or more for holes, were 0.5 eV too low on average. About a fifth of the library was added after this comparison: most of its magnets, ordered alloys and semimetals, every crystal of over 24 atoms, and those with Pr, Nd or a noble gas. Eleven electron barriers with those metals, seven of them Cr's, were then 0.77 eV off, or 0.43 without Cr on BN, which was 2.2 eV too low. Three more were stopped unfinished.", "properties": {"electron barrier": {"bar": "missed, with an error in a change of substrate of 0.63 eV, against a bar of 0.40 and 1.31 for predicting no change", "least_change_taken_as_resolved": "0.65 eV"}, "hole barrier": {"bar": "missed, with an error in a change of substrate of 0.80 eV, against a bar of 0.40 and 1.71 for predicting no change", "least_change_taken_as_resolved": "0.8 eV"}}, "failed": {"a barrier's change between two metals on one substrate": "an error of 0.44 eV, against a bar of 0.40 and 0.38 for predicting no change", "work of separation": "an error in a change of 1.04 J/m², against a bar of 0.45 and 0.54 for predicting no change"}}, "known_limit": "Against measurements of liquid metals on crystals with a gap, this method's works of separation did worse than predicting no change. They are those of ideal, clean faces, and can be many times the measured ones, above all on diamond, SiC and nitrides.", "warnings": ["Only those faces of Hf₃Ge that have small cells were tried, so it may have one of lower energy.", "Nothing tests how far the two crystals would react in time, or whether this interface could be grown. Other faces, endings or oxygen contents can give very different values."], "substrate": {"formula": "CaHCl", "space_group": "P4/nmm", "lattice_lengths_A": [3.808, 3.808, 6.808], "face": "(001)", "cells_in_the_ending": 1, "outer_planes_before_relaxing": "Cl, Ca at 1.1 Å, H₂ at 2.4 Å", "on_the_relaxed_bare_face": "each element's outermost atom lies at a depth of 0.0 Å for Cl, 1.1 Å for Ca and 2.5 Å for H", "hse06_gap_eV": 4.92, "r2scan_rvv10_gap_without_spin_orbit_coupling_eV": 4.17, "spin_orbit_coupling_included": false, "bare_ionisation_energy_eV": 7.12, "bare_electron_affinity_eV": 2.2}, "film": {"formula": "Hf3Ge", "space_group": "P4_2/n", "lattice_lengths_A": [10.888, 10.888, 5.394], "face": "(100)", "cells_in_the_ending": 1, "outer_planes_before_relaxing": "Hf₂, Hf at 0.6 Å, HfGe at 1.2 Å, Hf at 1.5 Å", "on_the_relaxed_bare_face": "each element's outermost atom lies at a depth of 0.0 Å for Hf and 0.9 Å for Ge", "note": "The lattice lengths are the unstrained crystal's, and the bare levels the strained film's.", "bare_work_function_eV": 3.64}, "fit": "1 cell of Hf₃Ge(100) on 4 of CaHCl(001), with [001] along [110], in 58.0 Å² and 120 atoms; the film is strained by −0.2% and −1.1% in the plane and +0.6% along its normal", "values": {"electron_barrier_eV": 0.88, "hole_barrier_eV": 4.04, "work_of_separation_J_per_m2": 0.77, "shortest_distance_across_A": 2.51, "interface_dipole_eV": 0.56}, "standard_errors": {}, "definitions": {"electron_barrier_eV": "The substrate's conduction edge less the Fermi level.", "hole_barrier_eV": "The Fermi level less the substrate's valence edge.", "work_of_separation_J_per_m2": "The energy to part the interface into two relaxed slabs, with the film still strained.", "shortest_distance_across_A": "The shortest distance between an atom of the substrate and one of the film.", "interface_dipole_eV": "How far joining raises the film's levels against the substrate's, from where a common vacuum level puts them."}, "search": ["the learned potential PET-MAD, with D3's dispersion, relaxed 30 placings of 3 pairs of endings, and has a work of separation of 0.75 J/m² for this one", "CaHCl ends, before relaxing and in one cell of its face, in Cl, Ca at 1.1 Å, H₂ at 2.4 Å", "Hf₃Ge ends, before relaxing and in one cell of its face, in Hf₂, Hf at 0.6 Å, HfGe at 1.2 Å, Hf at 1.5 Å"], "other_endings": ["in the same DFT with Hf₃Ge ending in HfGe, Hf₂ at 0.7 Å, Hf at 1.2 Å, HfGe at 1.8 Å, which ranks 0.14 J/m² behind: electron barrier 0.77 eV, hole barrier 4.15 eV, dipole +0.74 eV and work of separation 0.57 J/m², with a bare work function of 3.71 eV for Hf₃Ge and Hf–Cl nearest across (its joined cell's furthest atom, of Cl, moved 0.34 Å)", "in the same DFT with Hf₃Ge ending in HfGe, HfGe at 0.8 Å, Hf₂ at 1.5 Å, Hf at 2.0 Å, which ranks 0.21 J/m² behind: electron barrier 1.30 eV, hole barrier 3.62 eV, dipole +0.54 eV and work of separation 0.55 J/m², with a bare work function of 4.05 eV for Hf₃Ge and Hf–Cl nearest across (its joined cell's furthest atom, of Cl, moved 0.26 Å)"], "bonding": "shortest distance across 2.51 Å (Hf–Cl, the film's atom first); contacts within 1.17 times their covalent radii and 0.7 Å of both atoms' shortest: Hf–Cl 6.9 per nm² at 2.51–3.04 Å", "structure": {"cell_A": [[3.808, 3.808, 0.0], [-7.615, 7.615, 0.0], [0.0, 0.0, 50.4]], "symbols": "Cl Ca H H Ca Cl Cl Ca H H Ca Cl Cl Ca H H Ca Cl Cl Ca H H Ca Cl Cl Ca H H Ca Cl Cl Ca H H Ca Cl Cl Ca H H Ca Cl Cl Ca H H Ca Cl Cl Ca H H Ca Cl Cl Ca H H Ca Cl Cl Ca H H Ca Cl Cl Ca H H Ca Cl Ge Hf Hf Ge Hf Hf Hf Hf Ge Hf Hf Ge Hf Hf Hf Hf Ge Hf Hf Ge Hf Hf Hf Hf Ge Hf Hf Ge Hf Hf Hf Hf Ge Hf Hf Ge Hf Hf Hf Hf Ge Hf Hf Ge Hf Hf Hf Hf", "substrate_atoms": 72, "positions_from_the_learned_potential_A": [[-1.9, 3.81, 7.07], [-3.81, 5.71, 8.22], [-3.81, 3.81, 9.53], [-1.91, 5.71, 9.53], [-1.91, 3.81, 10.84], [-3.81, 5.71, 11.9], [-1.9, 3.81, 13.95], [-3.81, 5.71, 15.01], [-3.81, 3.81, 16.33], [-1.9, 5.71, 16.33], [-1.9, 3.81, 17.65], [-3.81, 5.71, 18.71], [-1.9, 3.81, 20.75], [-3.83, 5.71, 21.77], [-0.01, 7.54, 23.06], [-1.88, 5.7, 23.05], [-1.88, 3.78, 24.28], [-3.77, 5.56, 25.17], [-1.9, 7.62, 7.07], [-3.81, 9.52, 8.22], [-3.81, 7.62, 9.53], [-5.71, 5.71, 9.53], [-1.91, 7.62, 10.84], [-3.81, 9.52, 11.9], [-1.9, 7.62, 13.95], [-3.81, 9.52, 15.01], [-3.81, 7.62, 16.33], [-5.71, 5.71, 16.33], [-1.9, 7.62, 17.65], [-3.81, 9.52, 18.71], [-1.9, 7.62, 20.75], [-3.81, 9.53, 21.79], [-3.83, 7.62, 23.13], [-1.93, 9.53, 23.12], [-1.92, 7.56, 24.4], [-3.81, 9.58, 25.44], [-5.71, 7.62, 7.07], [0.0, 1.91, 8.22], [-0.0, 0.0, 9.53], [1.9, 1.91, 9.53], [-5.71, 7.62, 10.84], [0.0, 1.9, 11.9], [-5.71, 7.62, 13.95], [0.0, 1.9, 15.01], [0.0, 0.0, 16.33], [-5.71, 9.52, 16.33], [-5.71, 7.62, 17.65], [0.0, 1.9, 18.71], [-5.71, 7.62, 20.75], [0.03, 1.89, 21.75], [0.02, 0.05, 23.19], [1.89, 1.92, 23.17], [-5.68, 7.63, 24.53], [-0.01, 2.08, 25.64], [1.91, 3.81, 7.07], [0.0, 5.71, 8.22], [-0.0, 3.81, 9.53], [-1.91, 1.91, 9.53], [1.9, 3.81, 10.84], [-0.0, 5.71, 11.9], [1.9, 3.81, 13.95], [-0.0, 5.71, 15.01], [0.0, 3.81, 16.33], [1.9, 5.71, 16.33], [1.9, 3.81, 17.65], [-0.0, 5.71, 18.71], [1.9, 3.81, 20.75], [-0.01, 5.71, 21.71], [0.02, 3.81, 23.1], [1.91, 5.69, 23.11], [1.88, 3.86, 24.4], [-0.08, 5.72, 25.6], [-1.97, 5.37, 43.33], [-0.59, 7.75, 43.14], [-2.84, 10.01, 42.6], [-5.29, 8.56, 42.58], [0.3, 4.84, 41.89], [-0.15, 1.62, 41.61], [-3.34, 6.95, 41.56], [-2.43, 3.89, 40.94], [-1.29, 8.77, 40.75], [2.56, 2.8, 40.57], [-5.93, 7.51, 39.85], [1.69, 5.32, 39.64], [-1.01, 6.37, 39.49], [-0.1, 3.35, 39.02], [-3.17, 8.71, 38.65], [-3.66, 5.37, 38.37], [-5.71, 9.45, 37.91], [3.3, 4.19, 37.75], [1.16, 6.34, 37.17], [-1.2, 4.94, 37.01], [-5.25, 7.02, 36.55], [-1.91, 7.49, 36.29], [0.32, 2.93, 35.92], [-4.25, 9.67, 35.48], [2.29, 4.72, 35.23], [-3.12, 4.74, 35.09], [-0.24, 5.58, 34.36], [-1.85, 9.41, 34.21], [-6.73, 8.26, 33.97], [-3.69, 7.39, 33.52], [-1.46, 2.83, 33.15], [1.87, 3.31, 32.91], [-2.15, 5.37, 32.4], [-0.7, 7.79, 32.27], [-2.86, 9.94, 31.7], [-5.28, 8.5, 31.57], [0.23, 4.89, 31.0], [-0.21, 1.68, 30.84], [-3.27, 6.98, 30.43], [-2.38, 4.01, 29.75], [-1.26, 8.8, 29.79], [2.55, 2.86, 29.65], [-5.94, 7.65, 28.88], [1.69, 5.3, 28.68], [-0.94, 6.39, 28.31], [0.05, 3.16, 28.17], [-3.28, 8.75, 27.85], [-3.79, 5.87, 27.64]], "relaxed_positions_A": [[-1.9, 3.81, 7.07], [-3.81, 5.71, 8.22], [-3.81, 3.81, 9.53], [-1.91, 5.71, 9.53], [-1.91, 3.81, 10.84], [-3.81, 5.71, 11.9], [-1.9, 3.81, 13.95], [-3.81, 5.71, 15.01], [-3.81, 3.81, 16.33], [-1.9, 5.71, 16.33], [-1.9, 3.81, 17.65], [-3.81, 5.71, 18.71], [-1.9, 3.81, 20.75], [-3.82, 5.71, 21.81], [0.01, 7.57, 23.08], [-1.88, 5.69, 23.07], [-1.88, 3.79, 24.38], [-3.78, 5.62, 25.19], [-1.9, 7.62, 7.07], [-3.81, 9.52, 8.22], [-3.81, 7.62, 9.53], [-5.71, 5.71, 9.53], [-1.91, 7.62, 10.84], [-3.81, 9.52, 11.9], [-1.9, 7.62, 13.95], [-3.81, 9.52, 15.01], [-3.81, 7.62, 16.33], [-5.71, 5.71, 16.33], [-1.9, 7.62, 17.65], [-3.81, 9.52, 18.71], [-1.9, 7.62, 20.75], [-3.81, 9.53, 21.84], [-3.82, 7.63, 23.12], [-1.92, 9.53, 23.12], [-1.9, 7.57, 24.4], [-3.8, 9.55, 25.45], [-5.71, 7.62, 7.07], [0.0, 1.91, 8.22], [-0.0, 0.0, 9.53], [1.9, 1.91, 9.53], [-5.71, 7.62, 10.84], [0.0, 1.9, 11.9], [-5.71, 7.62, 13.95], [0.0, 1.9, 15.01], [0.0, 0.0, 16.33], [-5.71, 9.52, 16.33], [-5.71, 7.62, 17.65], [0.0, 1.9, 18.71], [-5.71, 7.62, 20.75], [0.02, 1.9, 21.81], [0.0, 0.05, 23.19], [1.9, 1.93, 23.18], [-5.7, 7.64, 24.54], [0.01, 2.05, 25.64], [1.91, 3.81, 7.07], [0.0, 5.71, 8.22], [-0.0, 3.81, 9.53], [-1.91, 1.91, 9.53], [1.9, 3.81, 10.84], [0.0, 5.71, 11.9], [1.9, 3.81, 13.95], [0.0, 5.71, 15.01], [0.0, 3.81, 16.33], [1.9, 5.71, 16.33], [1.9, 3.81, 17.65], [0.0, 5.71, 18.71], [1.9, 3.81, 20.75], [0.0, 5.71, 21.77], [0.02, 3.81, 23.12], [1.92, 5.7, 23.14], [1.9, 3.86, 24.47], [-0.06, 5.72, 25.55], [-2.01, 5.37, 43.36], [-0.62, 7.74, 43.17], [-2.88, 10.0, 42.63], [-5.33, 8.56, 42.61], [0.26, 4.83, 41.92], [-0.19, 1.61, 41.64], [-3.37, 6.95, 41.59], [-2.46, 3.89, 40.97], [-1.32, 8.76, 40.78], [2.52, 2.8, 40.6], [-5.97, 7.51, 39.88], [1.65, 5.32, 39.67], [-1.04, 6.36, 39.52], [-0.14, 3.34, 39.05], [-3.21, 8.7, 38.68], [-3.7, 5.37, 38.4], [-5.74, 9.44, 37.94], [3.27, 4.18, 37.78], [1.12, 6.33, 37.2], [-1.23, 4.94, 37.04], [-5.29, 7.01, 36.58], [-1.94, 7.48, 36.32], [0.28, 2.92, 35.95], [-4.29, 9.67, 35.51], [2.26, 4.71, 35.26], [-3.16, 4.73, 35.12], [-0.27, 5.58, 34.39], [-1.88, 9.4, 34.24], [-6.76, 8.26, 34.0], [-3.72, 7.38, 33.55], [-1.49, 2.82, 33.18], [1.82, 3.29, 32.94], [-2.19, 5.37, 32.43], [-0.74, 7.79, 32.3], [-2.88, 9.94, 31.72], [-5.3, 8.48, 31.58], [0.18, 4.88, 31.0], [-0.23, 1.67, 30.86], [-3.28, 6.96, 30.44], [-2.41, 3.96, 29.84], [-1.3, 8.78, 29.81], [2.5, 2.87, 29.72], [-5.98, 7.66, 28.9], [1.69, 5.27, 28.66], [-0.94, 6.36, 28.38], [0.03, 3.15, 28.19], [-3.32, 8.77, 27.9], [-3.8, 5.84, 27.69]], "largest_force_eV_per_A": 0.038}, "run_times": ["structure search with the learned potential PET-MAD and D3 (120 atoms): 187 s on 16 vCPUs (AMD EPYC).", "r²SCAN+rVV10 potentials and edges of a bulk crystal in our DFT code (6 atoms): 4 s on 16 vCPUs (AMD EPYC).", "HSE06 band edges of a bulk crystal in our DFT code (6 atoms): 6 s on 16 vCPUs (AMD EPYC).", "r²SCAN+rVV10 relaxation of a slab in our DFT code, 7 runs (48 to 120 atoms): 44 to 922 s each on 16 vCPUs (AMD EPYC).", "r²SCAN+rVV10 single point of a slab in our DFT code, 7 runs (48 to 120 atoms): 92 to 650 s each on 16 vCPUs (AMD EPYC, Intel Xeon)."]}